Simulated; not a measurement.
{"material": "F-43m BN(110) on I4₁/amd HfSiO₄(110)", "family": "junctions of semiconductors and insulators", "design": {"substrate": "HfSiO4", "film": "BN F-43m", "fit": 1}, "method": "One abrupt interface between two stoichiometric slabs in vacuum, at 0 K, with the film strained to the substrate. Each crystal was relaxed beforehand in r²SCAN+rVV10 in VASP. The learned potential PET-MAD ranked its faces and endings, and with D3 chose the arrangement, and but for a ferromagnet set the film's thinning and inner displacements and each slab's far face, which DFT holds as they are. r²SCAN+rVV10 in our DFT code (PAW, 480 eV, dipole correction) relaxed up to 6 Å on each side of the interface, and the same atoms of each slab alone, for up to three pairs of endings. The values are those of the pair with the highest work of separation less what its two cuts cost in the potential. Band edges are those of the unstrained bulk crystals in HSE06, plus any spin–orbit shift from r²SCAN in VASP, lined up by the atoms' potentials in each slab's middle, and followed to the interface along any field there.", "check_against_measurements": {"summary": "The valence offsets were compared with published measurements on 103 pairs, whatever face was measured, and the conduction offsets on 40, many of them derived from measured gaps. They were 0.91 and 0.93 eV off (root mean square). Half of the valence offsets were within 0.38 eV, but 19 missed by over 1 eV, and the worst by 3.9 eV. Sorted afterwards, those with a face that is said to be made neutral by a partly filled plane, or with a warning of a field, did no better than predicting no change, and those with a gap of over 6 eV were about 1.2 eV off. The work and the dipole are unchecked. About a fifth of the library was added after this comparison: most of its magnets, ordered alloys and semimetals, every crystal of over 24 atoms, and those with Pr, Nd or a noble gas.", "properties": {"valence offset": {"bar": "missed, with a mean error in a change of 0.92 eV, against a bar of 0.35 and 1.76 for predicting no change", "least_change_taken_as_resolved": "0.95 eV"}, "conduction offset": {"bar": "missed, with a mean error in a change of 0.70 eV, against a bar of 0.35 and 1.42 for predicting no change", "least_change_taken_as_resolved": "0.95 eV"}}}, "known_limit": "Our DFT code often warns that a k-mesh, which is shifted off Γ, lacks the crystal's symmetry. For 107 bulk crystals with that warning, the HSE06 gaps were within 0.1 eV of VASP's. Its effect on the slabs is untested.", "warnings": ["Nothing tests whether the two crystals would react, or whether this interface could be grown. Other faces, endings or oxygen contents can give very different values."], "substrate": {"formula": "HfSiO4", "space_group": "I4_1/amd", "lattice_lengths_A": [6.557, 6.557, 5.963], "face": "(110)", "cells_in_the_ending": 1, "outer_planes_before_relaxing": "O₂, HfSi at 0.9 Å, O₂ at 1.7 Å, O₂ at 2.3 Å", "hse06_gap_eV": 7.29, "spin_orbit_coupling_included": true, "bare_ionisation_energy_eV": 9.47, "bare_electron_affinity_eV": 2.18}, "film": {"formula": "BN", "space_group": "F-43m", "lattice_lengths_A": [3.611, 3.611, 3.611], "face": "(110)", "cells_in_the_ending": 1, "outer_planes_before_relaxing": "BN, BN at 1.3 Å, BN at 2.6 Å", "hse06_gap_eV": 5.79, "spin_orbit_coupling_included": false, "bare_ionisation_energy_eV": 7.98, "bare_electron_affinity_eV": 2.19}, "fit": "6 cells of BN(110) on 2 of HfSiO₄(110), with [1-1-1] along [001], in 55.3 Å² and 228 atoms; the film is strained by +4.9% and −4.7% in the plane and +0.0% along its normal", "values": {"valence_offset_eV": 2.96, "conduction_offset_eV": 1.46, "work_of_separation_J_per_m2": 1.21, "shortest_distance_across_A": 1.52, "interface_dipole_eV": 1.47, "alignment": "staggered (type II), with the lower conduction edge in HfSiO₄ and the higher valence edge in BN"}, "standard_errors": {}, "definitions": {"valence_offset_eV": "The film's valence edge less the substrate's.", "conduction_offset_eV": "The film's conduction edge less the substrate's.", "work_of_separation_J_per_m2": "The energy to part the interface into two relaxed slabs, with the film still strained.", "shortest_distance_across_A": "The shortest distance between an atom of the substrate and one of the film.", "interface_dipole_eV": "How far joining raises the film's levels against the substrate's, from where a common vacuum level puts them."}, "search": ["the learned potential PET-MAD, with D3's dispersion, relaxed 32 placings, and has a work of separation of 1.40 J/m² for this one", "HfSiO₄ ends, before relaxing and in one cell of its face, in O₂, HfSi at 0.9 Å, O₂ at 1.7 Å, O₂ at 2.3 Å", "BN ends, before relaxing and in one cell of its face, in BN, BN at 1.3 Å, BN at 2.6 Å"], "other_endings": [], "bonding": "shortest distance across 1.52 Å (B–O, the film's atom first); contacts within 1.17 times their covalent radii and 0.7 Å of both atoms' shortest: B–O 7.2 per nm² at 1.52–1.57 Å, N–Hf 3.6 per nm² at 2.20–2.37 Å, B–Hf 1.8 per nm² at 2.98 Å", "structure": {"cell_A": [[3.225, 5.015, 0.0], [-7.8, 5.015, 0.0], [0.0, 0.0, 46.08]], "symbols": "O O Hf Si O O O O Hf Si O O O O Hf Si O O O O Hf Si O O O O Hf Si O O O O Hf Si O O O O Hf Si O O O O Hf Si O O O O Hf Si O O O O Hf Si O O O O Hf Si O O O O Hf Si O O O O Hf Si O O O O Hf Si O O O O Hf Si O O O O Hf Si O O B N B N B N B N B N B N B N B N B N B N B N B N B N B N B N B N B N B N B N B N B N B N B N B N B N B N B N B N B N B N B N B N B N B N B N B N B N B N B N B N B N B N B N B N B N B N B N B N B N B N B N B N B N B N B N B N B N B N B N B N B N B N B N B N B N B N", "substrate_atoms": 96, "positions_from_the_learned_potential_A": [[-3.63, 6.09, 6.98], [-0.93, 3.93, 6.96], [-5.05, 5.01, 8.02], [-3.43, 7.52, 7.76], [-4.78, 7.23, 8.71], [0.19, 2.81, 8.73], [-6.48, 5.44, 9.4], [1.9, 4.59, 9.41], [1.61, 2.51, 10.23], [-2.29, 5.02, 10.26], [-0.13, 1.36, 11.12], [-4.44, 8.67, 11.11], [0.61, 3.65, 11.71], [-5.18, 6.38, 11.7], [-3.43, 7.52, 12.57], [-5.04, 5.02, 12.57], [-0.84, 4.57, 13.43], [-3.74, 5.46, 13.43], [-4.88, 7.96, 14.03], [0.31, 2.07, 14.03], [-2.29, 5.02, 14.89], [1.61, 2.51, 14.89], [1.47, 3.88, 15.74], [-6.05, 6.15, 15.74], [-3.29, 6.15, 16.35], [-1.28, 3.88, 16.35], [-5.04, 5.02, 17.2], [-3.43, 7.52, 17.2], [-4.74, 7.08, 18.06], [0.16, 2.95, 18.06], [-6.5, 5.46, 18.66], [1.92, 4.57, 18.66], [1.61, 2.51, 19.52], [-2.29, 5.02, 19.52], [-0.15, 1.36, 20.44], [-4.44, 8.67, 20.37], [0.6, 3.65, 21.13], [-5.17, 6.4, 20.91], [-3.4, 7.53, 21.78], [-5.08, 5.03, 21.73], [-0.86, 4.49, 22.89], [-3.84, 5.48, 22.65], [-4.83, 8.03, 23.16], [0.39, 2.06, 23.44], [-7.51, 5.01, 24.22], [-6.0, 7.54, 24.15], [1.98, 3.84, 25.1], [-5.64, 6.18, 24.94], [-1.34, 1.08, 6.98], [-3.21, 8.94, 6.96], [0.47, 5.01, 8.02], [-1.14, 2.51, 7.76], [-2.49, 2.21, 8.71], [-2.1, 7.83, 8.73], [-0.97, 5.44, 9.4], [-3.61, 4.59, 9.41], [-3.9, 2.51, 10.23], [-0.0, 0.0, 10.26], [-2.42, 6.38, 11.12], [-2.15, 3.65, 11.11], [-4.91, 3.65, 11.71], [0.33, 6.38, 11.7], [-1.14, 2.51, 12.57], [0.47, 5.02, 12.57], [-6.35, 4.57, 13.43], [1.77, 5.46, 13.43], [-2.6, 2.95, 14.03], [-1.98, 7.08, 14.03], [3.22, 5.02, 14.89], [-3.9, 2.51, 14.89], [-4.04, 3.88, 15.74], [-0.54, 6.15, 15.74], [-1.0, 1.14, 16.35], [-3.57, 8.89, 16.35], [0.47, 5.02, 17.2], [-1.14, 2.51, 17.2], [-2.45, 2.07, 18.06], [-2.13, 7.96, 18.06], [-0.98, 5.46, 18.66], [-3.59, 4.57, 18.66], [-0.68, 7.52, 19.52], [3.22, 5.02, 19.52], [-2.42, 6.37, 20.37], [-2.16, 3.66, 20.46], [-4.92, 3.66, 20.92], [0.3, 6.39, 21.15], [-1.14, 2.46, 21.92], [0.45, 5.01, 22.02], [-6.34, 4.6, 22.61], [1.74, 5.51, 22.9], [-2.85, 2.99, 23.72], [-1.94, 6.99, 23.16], [-2.53, 5.01, 24.04], [-1.03, 7.54, 24.46], [-5.13, 3.75, 25.06], [-1.47, 6.18, 25.28], [-2.37, 3.64, 38.9], [-3.15, 4.85, 39.12], [-4.13, 4.9, 37.9], [-4.92, 3.63, 37.88], [-2.63, 8.66, 36.56], [-3.22, 4.89, 36.57], [-4.12, 4.9, 35.31], [-4.94, 3.63, 35.31], [-2.17, 3.64, 34.03], [-3.21, 4.89, 34.03], [-4.12, 4.9, 32.76], [-4.94, 3.63, 32.76], [-2.62, 8.66, 31.48], [-3.21, 4.89, 31.48], [-4.12, 4.9, 30.2], [-4.94, 3.63, 30.2], [-2.63, 8.66, 28.92], [-3.22, 4.9, 28.92], [-4.14, 4.91, 27.6], [-4.92, 3.65, 27.64], [-2.69, 8.64, 26.34], [-3.07, 4.85, 26.34], [-6.27, 6.15, 38.9], [0.75, 2.34, 39.12], [-0.23, 2.39, 37.9], [-1.02, 1.12, 37.88], [1.27, 6.15, 36.56], [0.68, 2.38, 36.57], [-0.22, 2.39, 35.31], [-1.04, 1.13, 35.31], [-6.07, 6.15, 34.03], [0.69, 2.38, 34.03], [-0.22, 2.39, 32.76], [-1.04, 1.13, 32.76], [1.28, 6.15, 31.48], [0.69, 2.38, 31.48], [-0.22, 2.39, 30.2], [-1.04, 1.13, 30.2], [1.27, 6.14, 28.97], [0.69, 2.37, 28.94], [-0.22, 2.37, 27.64], [-1.05, 1.13, 27.66], [1.04, 6.16, 26.67], [0.65, 2.36, 26.44], [-2.6, 6.15, 38.9], [-3.38, 7.36, 39.12], [-4.35, 7.4, 37.9], [-5.14, 6.14, 37.88], [-6.08, 6.15, 36.56], [-3.44, 7.4, 36.57], [-4.35, 7.41, 35.31], [-5.16, 6.14, 35.31], [-2.4, 6.15, 34.03], [-3.44, 7.4, 34.03], [-4.35, 7.41, 32.76], [-5.16, 6.14, 32.76], [-6.07, 6.15, 31.48], [-3.44, 7.4, 31.48], [-4.35, 7.41, 30.2], [-5.16, 6.14, 30.2], [-6.07, 6.14, 28.91], [-3.44, 7.4, 28.94], [-4.34, 7.39, 27.58], [-5.16, 6.13, 27.6], [-6.2, 6.18, 26.38], [-3.38, 7.35, 26.42], [1.3, 3.64, 38.9], [0.52, 4.85, 39.12], [-0.45, 4.9, 37.9], [-1.24, 3.63, 37.88], [-2.18, 3.64, 36.56], [0.46, 4.89, 36.57], [-0.45, 4.9, 35.31], [-1.26, 3.63, 35.31], [1.5, 3.64, 34.03], [0.46, 4.89, 34.03], [-0.45, 4.9, 32.76], [-1.26, 3.63, 32.76], [-2.17, 3.64, 31.48], [0.46, 4.89, 31.48], [-0.45, 4.9, 30.2], [-1.26, 3.63, 30.2], [-2.18, 3.65, 28.97], [0.46, 4.88, 28.97], [-0.46, 4.92, 27.68], [-1.25, 3.64, 27.69], [-2.32, 3.66, 26.69], [0.44, 4.9, 26.48], [-2.82, 8.65, 38.9], [-6.83, 4.85, 39.12], [-4.58, 9.91, 37.9], [-5.37, 8.64, 37.88], [1.5, 3.64, 36.56], [-6.89, 4.89, 36.57], [-4.57, 9.91, 35.31], [-5.39, 8.65, 35.31], [-2.62, 8.66, 34.03], [-6.89, 4.89, 34.03], [-4.57, 9.91, 32.76], [-5.39, 8.65, 32.76], [1.5, 3.64, 31.48], [-6.89, 4.89, 31.48], [-4.57, 9.91, 30.2], [-5.39, 8.65, 30.2], [1.51, 3.63, 28.93], [-6.89, 4.88, 28.92], [-4.59, 9.88, 27.62], [-5.4, 8.64, 27.64], [1.33, 3.69, 26.44], [-6.93, 4.86, 26.37], [1.08, 6.15, 38.9], [-2.93, 2.34, 39.12], [-0.68, 7.4, 37.9], [-1.47, 6.14, 37.88], [-2.4, 6.15, 36.56], [-2.99, 2.38, 36.57], [-0.67, 7.41, 35.31], [-1.49, 6.14, 35.31], [1.28, 6.15, 34.03], [-2.99, 2.38, 34.03], [-0.67, 7.41, 32.76], [-1.49, 6.14, 32.76], [-2.4, 6.15, 31.48], [-2.99, 2.38, 31.48], [-0.67, 7.41, 30.2], [-1.49, 6.14, 30.2], [-2.41, 6.17, 28.95], [-3.0, 2.39, 28.95], [-0.71, 7.44, 27.68], [-1.48, 6.16, 27.71], [-2.42, 6.2, 26.48], [-2.93, 2.4, 26.39]], "relaxed_positions_A": [[-3.63, 6.09, 6.98], [-0.93, 3.93, 6.96], [-5.05, 5.01, 8.02], [-3.43, 7.52, 7.76], [-4.78, 7.23, 8.71], [0.19, 2.81, 8.73], [-6.48, 5.44, 9.4], [1.9, 4.59, 9.41], [1.61, 2.51, 10.23], [-2.29, 5.02, 10.26], [-0.13, 1.36, 11.12], [-4.44, 8.67, 11.11], [0.61, 3.65, 11.71], [-5.18, 6.38, 11.7], [-3.43, 7.52, 12.57], [-5.04, 5.02, 12.57], [-0.84, 4.57, 13.43], [-3.74, 5.46, 13.43], [-4.88, 7.96, 14.03], [0.31, 2.07, 14.03], [-2.29, 5.02, 14.89], [1.61, 2.51, 14.89], [1.47, 3.88, 15.74], [-6.05, 6.15, 15.74], [-3.29, 6.15, 16.35], [-1.28, 3.88, 16.35], [-5.04, 5.02, 17.2], [-3.43, 7.52, 17.2], [-4.74, 7.08, 18.06], [0.16, 2.95, 18.06], [-6.5, 5.46, 18.66], [1.92, 4.57, 18.66], [1.61, 2.51, 19.52], [-2.29, 5.02, 19.52], [-0.16, 1.36, 20.42], [-4.42, 8.66, 20.35], [0.61, 3.65, 21.09], [-5.18, 6.39, 20.88], [-3.37, 7.53, 21.8], [-5.08, 5.03, 21.71], [-0.86, 4.47, 22.84], [-3.83, 5.49, 22.6], [-4.83, 8.02, 23.15], [0.39, 2.05, 23.38], [-7.5, 4.97, 24.21], [-6.03, 7.53, 24.14], [1.96, 3.84, 25.07], [-5.67, 6.16, 24.9], [-1.34, 1.08, 6.98], [-3.21, 8.94, 6.96], [0.47, 5.01, 8.02], [-1.14, 2.51, 7.76], [-2.49, 2.21, 8.71], [-2.1, 7.83, 8.73], [-0.97, 5.44, 9.4], [-3.61, 4.59, 9.41], [-3.9, 2.51, 10.23], [-0.0, 0.0, 10.26], [-2.42, 6.38, 11.12], [-2.15, 3.65, 11.11], [-4.91, 3.65, 11.71], [0.33, 6.38, 11.7], [-1.14, 2.51, 12.57], [0.47, 5.02, 12.57], [-6.35, 4.57, 13.43], [1.77, 5.46, 13.43], [-2.6, 2.95, 14.03], [-1.98, 7.08, 14.03], [3.22, 5.02, 14.89], [-3.9, 2.51, 14.89], [-4.04, 3.88, 15.74], [-0.54, 6.15, 15.74], [-1.0, 1.14, 16.35], [-3.57, 8.89, 16.35], [0.47, 5.02, 17.2], [-1.14, 2.51, 17.2], [-2.45, 2.07, 18.06], [-2.13, 7.96, 18.06], [-0.98, 5.46, 18.66], [-3.59, 4.57, 18.66], [-0.68, 7.52, 19.52], [3.22, 5.02, 19.52], [-2.43, 6.39, 20.35], [-2.15, 3.66, 20.43], [-4.91, 3.67, 20.89], [0.3, 6.38, 21.11], [-1.15, 2.46, 21.93], [0.45, 5.01, 21.99], [-6.34, 4.59, 22.58], [1.74, 5.51, 22.87], [-2.83, 3.0, 23.69], [-1.91, 6.98, 23.15], [-2.53, 5.02, 24.01], [-0.99, 7.53, 24.53], [-5.2, 3.71, 25.01], [-1.52, 6.15, 25.26], [-2.43, 3.63, 38.87], [-3.21, 4.84, 39.1], [-4.19, 4.89, 37.88], [-4.98, 3.62, 37.86], [-2.69, 8.65, 36.53], [-3.28, 4.88, 36.55], [-4.19, 4.89, 35.29], [-5.0, 3.63, 35.29], [-2.24, 3.64, 34.01], [-3.28, 4.88, 34.01], [-4.19, 4.89, 32.73], [-5.0, 3.63, 32.73], [-2.69, 8.65, 31.46], [-3.28, 4.88, 31.46], [-4.19, 4.89, 30.18], [-5.0, 3.63, 30.18], [-2.7, 8.65, 28.9], [-3.28, 4.89, 28.89], [-4.21, 4.89, 27.58], [-4.98, 3.63, 27.6], [-2.74, 8.62, 26.32], [-3.13, 4.83, 26.3], [-6.33, 6.14, 38.87], [0.69, 2.34, 39.1], [-0.29, 2.38, 37.88], [-1.08, 1.11, 37.86], [1.21, 6.14, 36.53], [0.62, 2.37, 36.55], [-0.29, 2.38, 35.29], [-1.1, 1.12, 35.29], [-6.14, 6.14, 34.01], [0.62, 2.37, 34.01], [-0.29, 2.38, 32.73], [-1.1, 1.12, 32.73], [1.21, 6.14, 31.46], [0.62, 2.37, 31.46], [-0.29, 2.38, 30.18], [-1.1, 1.12, 30.18], [1.21, 6.13, 28.93], [0.62, 2.36, 28.91], [-0.28, 2.36, 27.6], [-1.11, 1.11, 27.61], [0.99, 6.13, 26.61], [0.6, 2.34, 26.38], [-2.66, 6.14, 38.87], [-3.44, 7.35, 39.1], [-4.42, 7.39, 37.88], [-5.21, 6.13, 37.86], [-6.14, 6.14, 36.53], [-3.5, 7.39, 36.55], [-4.41, 7.4, 35.29], [-5.23, 6.13, 35.29], [-2.46, 6.14, 34.01], [-3.5, 7.39, 34.01], [-4.41, 7.4, 32.73], [-5.23, 6.13, 32.73], [-6.14, 6.14, 31.46], [-3.5, 7.39, 31.46], [-4.41, 7.4, 30.18], [-5.23, 6.13, 30.18], [-6.13, 6.13, 28.89], [-3.51, 7.39, 28.91], [-4.4, 7.38, 27.56], [-5.21, 6.12, 27.57], [-6.24, 6.16, 26.37], [-3.45, 7.33, 26.38], [1.24, 3.63, 38.87], [0.46, 4.84, 39.1], [-0.52, 4.89, 37.88], [-1.31, 3.62, 37.86], [-2.24, 3.64, 36.53], [0.4, 4.88, 36.55], [-0.51, 4.89, 35.29], [-1.33, 3.63, 35.29], [1.44, 3.64, 34.01], [0.4, 4.88, 34.01], [-0.51, 4.89, 32.73], [-1.33, 3.63, 32.73], [-2.24, 3.64, 31.46], [0.4, 4.88, 31.46], [-0.51, 4.89, 30.18], [-1.33, 3.63, 30.18], [-2.25, 3.64, 28.94], [0.39, 4.88, 28.93], [-0.53, 4.9, 27.65], [-1.31, 3.62, 27.65], [-2.37, 3.64, 26.64], [0.38, 4.88, 26.43], [-2.88, 8.64, 38.87], [-6.89, 4.84, 39.1], [-4.64, 9.9, 37.88], [-5.43, 8.64, 37.86], [1.44, 3.64, 36.53], [-6.95, 4.88, 36.55], [-4.64, 9.9, 35.29], [-5.45, 8.64, 35.29], [-2.69, 8.65, 34.01], [-6.95, 4.88, 34.01], [-4.64, 9.9, 32.73], [-5.45, 8.64, 32.73], [1.44, 3.64, 31.46], [-6.95, 4.88, 31.46], [-4.64, 9.9, 30.18], [-5.45, 8.64, 30.18], [1.45, 3.62, 28.9], [-6.96, 4.88, 28.89], [-4.65, 9.86, 27.58], [-5.46, 8.62, 27.61], [1.29, 3.67, 26.42], [-6.96, 4.84, 26.34], [1.02, 6.14, 38.87], [-2.99, 2.34, 39.1], [-0.74, 7.39, 37.88], [-1.53, 6.13, 37.86], [-2.46, 6.14, 36.53], [-3.05, 2.37, 36.55], [-0.74, 7.4, 35.29], [-1.55, 6.13, 35.29], [1.21, 6.14, 34.01], [-3.05, 2.37, 34.01], [-0.74, 7.4, 32.73], [-1.55, 6.13, 32.73], [-2.46, 6.14, 31.46], [-3.05, 2.37, 31.46], [-0.74, 7.4, 30.18], [-1.55, 6.13, 30.18], [-2.47, 6.16, 28.93], [-3.05, 2.38, 28.91], [-0.78, 7.42, 27.67], [-1.53, 6.15, 27.68], [-2.48, 6.18, 26.46], [-2.98, 2.39, 26.3]], "largest_force_eV_per_A": 0.1}, "run_times": ["structure search with the learned potential PET-MAD and D3 (228 atoms): 605 s on 16 vCPUs (Intel Xeon).", "r²SCAN+rVV10 potentials and edges of a bulk crystal in our DFT code, 2 runs (2 to 12 atoms): 5 to 7 s each on 16 vCPUs (AMD EPYC).", "HSE06 band edges of a bulk crystal in our DFT code, 2 runs (2 to 12 atoms): 6 to 29 s each on 16 vCPUs (AMD EPYC, Intel Xeon).", "r²SCAN+rVV10 relaxation of a slab in our DFT code, 3 runs (96 to 228 atoms): 54 to 2,308 s each on 16 vCPUs (AMD EPYC, Intel Xeon).", "r²SCAN+rVV10 single point of a slab in our DFT code, 3 runs (96 to 228 atoms): 23 to 109 s each on 16 vCPUs (AMD EPYC)."]}